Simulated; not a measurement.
{"material": "P4₂/mnm GeO₂(110) on R-3m RbLaO₂(0001)", "family": "junctions of semiconductors and insulators", "design": {"substrate": "RbLaO2", "film": "GeO2", "fit": 1}, "method": "One abrupt interface between two stoichiometric slabs in vacuum, at 0 K, with the film strained to the substrate. Indices are on the axes of each space group's standard setting. Each crystal was relaxed beforehand in r²SCAN+rVV10 in VASP. The learned potential PET-MAD ranked its faces and endings, and with D3 chose the arrangement, and but for magnetic metals and some other magnets set the film's thinning and inner displacements and each slab's far face, which DFT holds as they are. r²SCAN+rVV10 in our DFT code (PAW, 480 eV, dipole correction) relaxed up to 6 Å on each side of the interface, and the same atoms of each slab alone, for up to three pairs of endings. The values are those of the pair with the highest work of separation less the cost of its two cuts, which is the potential's less what the bare slabs gain in DFT. Band edges are those of the unstrained bulk crystals in HSE06, plus any spin–orbit shift from r²SCAN in VASP, lined up by the atoms' potentials in each slab's middle, and followed to the interface along any field there.", "check_against_measurements": {"summary": "The valence offsets were compared with published measurements on 103 pairs, whatever face was measured, and the conduction offsets on 40, many of them derived from measured gaps. They were 0.91 and 0.93 eV off (root mean square). Half of the valence offsets were within 0.38 eV, but 19 missed by over 1 eV, and the worst by 3.9 eV. Sorted afterwards, those with a face that is said to be made neutral by a partly filled plane, or with a warning of a field, did no better than predicting no change, and those with a gap of over 6 eV were about 1.2 eV off. The work and the dipole are unchecked. About a fifth of the library was added after this comparison: most of its magnets, ordered alloys and semimetals, every crystal of over 24 atoms, and those with Pr, Nd or a noble gas.", "properties": {"valence offset": {"bar": "missed, with a mean error in a change of 0.92 eV, against a bar of 0.35 and 1.76 for predicting no change", "least_change_taken_as_resolved": "0.95 eV"}, "conduction offset": {"bar": "missed, with a mean error in a change of 0.70 eV, against a bar of 0.35 and 1.42 for predicting no change", "least_change_taken_as_resolved": "0.95 eV"}}}, "known_limit": "Our DFT code often warns that a k-mesh, which is shifted off Γ, lacks the crystal's symmetry. For 107 bulk crystals with that warning, the HSE06 gaps were within 0.1 eV of VASP's. Its effect on the slabs is untested.", "warnings": ["Nothing tests how far the two crystals would react in time, or whether this interface could be grown. Other faces, endings or oxygen contents can give very different values."], "caution": "Some of these results are doubtful; see the notes after them.", "substrate": {"formula": "RbLaO2", "space_group": "R-3m", "lattice_lengths_A": [3.722, 3.722, 19.47], "face": "(0001)", "cells_in_the_ending": 2, "outer_planes_before_relaxing": "Rb, O₂ at 2.1 Å", "on_the_relaxed_bare_face": "each element's outermost atom lies at a depth of 0.0 Å for Rb, 1.7 Å for O and 2.8 Å for La", "hse06_gap_eV": 4.75, "r2scan_rvv10_gap_without_spin_orbit_coupling_eV": 3.78, "spin_orbit_coupling_included": true, "bare_ionisation_energy_eV": 2.48, "bare_electron_affinity_eV": -2.27}, "film": {"formula": "GeO2", "space_group": "P4_2/mnm", "lattice_lengths_A": [4.4, 4.4, 2.875], "face": "(110)", "cells_in_the_ending": 1, "outer_planes_before_relaxing": "O, Ge₂O₂ at 1.2 Å, O at 2.4 Å", "on_the_relaxed_bare_face": "each element's outermost atom lies at a depth of 0.0 Å for O and 1.1 Å for Ge", "note": "The lattice lengths are the unstrained crystal's, and the bare levels the strained film's.", "hse06_gap_eV": 3.75, "r2scan_rvv10_gap_without_spin_orbit_coupling_eV": 2.51, "spin_orbit_coupling_included": true, "bare_ionisation_energy_eV": 9.36, "bare_electron_affinity_eV": 5.61}, "fit": "4 cells of GeO₂(110) on 6 of RbLaO₂(0001), with [1-10] along [1-100], in 72.0 Å² and 216 atoms; the film is strained by +3.6% and −2.9% in the plane and +0.6% along its normal", "values": {"valence_offset_eV": -3.24, "conduction_offset_eV": -4.23, "work_of_separation_J_per_m2": 0.5, "shortest_distance_across_A": 2.78, "interface_dipole_eV": 3.64, "alignment": "staggered (type II), with the lower conduction edge in GeO₂ and the higher valence edge in RbLaO₂"}, "standard_errors": {"valence_offset_eV": 0.2, "conduction_offset_eV": 0.2, "interface_dipole_eV": 0.2}, "definitions": {"valence_offset_eV": "The film's valence edge less the substrate's.", "conduction_offset_eV": "The film's conduction edge less the substrate's.", "work_of_separation_J_per_m2": "The energy to part the interface into two relaxed slabs, with the film still strained.", "shortest_distance_across_A": "The shortest distance between an atom of the substrate and one of the film.", "interface_dipole_eV": "How far joining raises the film's levels against the substrate's, from where a common vacuum level puts them.", "standard_errors": "Rough allowances for tied endings, a field in a slab, charge in r²SCAN's bands or a semimetal's gap on the k-mesh. They aren't statistical, and leave out the method's own error."}, "search": ["the learned potential PET-MAD, with D3's dispersion, relaxed 32 placings, and has a work of separation of 1.03 J/m² for this one", "RbLaO₂(0001) is made neutral by a partly filled outer plane, and ends, before relaxing and in 2 cells of its face, in Rb, O₂ at 2.1 Å", "GeO₂ ends, before relaxing and in one cell of its face, in O, Ge₂O₂ at 1.2 Å, O at 2.4 Å"], "other_endings": [], "bonding": "shortest distance across 2.78 Å (O–Rb, the film's atom first); contacts within 1.17 times their covalent radii and 0.7 Å of both atoms' shortest: O–Rb 5.6 per nm² at 2.78–2.99 Å", "structure": {"cell_A": [[-5.584, -3.224, 0.0], [5.584, -9.671, 0.0], [0.0, 0.0, 53.76]], "symbols": "Rb O O La La O O Rb Rb O O La La O O Rb Rb O O La La O O Rb Rb O O La La O O Rb Rb O O La La O O Rb Rb O O La La O O Rb Rb O O La La O O Rb Rb O O La La O O Rb Rb O O La La O O Rb O Ge Ge O O O O Ge Ge O O O O Ge Ge O O O O Ge Ge O O O O Ge Ge O O O O Ge Ge O O O O Ge Ge O O O O Ge Ge O O O O Ge Ge O O O O Ge Ge O O O O Ge Ge O O O O Ge Ge O O O O Ge Ge O O O O Ge Ge O O O O Ge Ge O O O O Ge Ge O O O O Ge Ge O O O O Ge Ge O O O O Ge Ge O O O O Ge Ge O O O O Ge Ge O O O O Ge Ge O O O O Ge Ge O O O O Ge Ge O O O", "substrate_atoms": 72, "positions_from_the_learned_potential_A": [[-0.2, -6.56, 6.9], [-1.81, -7.49, 8.86], [-0.12, -4.36, 8.67], [1.86, -5.37, 9.8], [-1.88, -5.38, 10.03], [0.04, -6.42, 11.17], [1.79, -3.26, 11.09], [0.0, -4.3, 13.14], [-1.86, -7.52, 13.14], [-1.86, -5.37, 15.2], [1.86, -5.37, 15.2], [-3.72, -6.45, 16.39], [-0.0, -6.45, 16.39], [-0.0, -4.3, 17.58], [-1.86, -7.52, 17.58], [1.86, -5.37, 19.63], [-1.86, -5.37, 19.63], [-0.02, -6.46, 21.52], [-3.68, -6.42, 21.59], [-1.87, -7.53, 22.93], [0.01, -4.3, 22.74], [1.81, -5.4, 23.85], [-1.78, -5.33, 23.96], [0.17, -6.35, 26.0], [-2.06, -3.34, 6.9], [-3.67, -4.27, 8.86], [3.61, -10.81, 8.67], [-0.0, -2.15, 9.8], [1.84, -11.83, 10.03], [-1.82, -3.2, 11.17], [-0.07, -0.04, 11.09], [-1.86, -1.07, 13.14], [-3.72, -4.3, 13.14], [-3.72, -2.15, 15.2], [0.0, -2.15, 15.2], [-5.58, -3.22, 16.39], [-1.86, -3.22, 16.39], [-1.86, -1.07, 17.58], [-3.72, -4.3, 17.58], [0.0, -2.15, 19.63], [-3.72, -2.15, 19.63], [-1.89, -3.23, 21.52], [0.04, -12.87, 21.59], [-3.73, -4.3, 22.92], [-1.85, -1.07, 22.75], [-0.05, -2.18, 23.84], [1.94, -11.77, 23.97], [-1.73, -3.19, 25.92], [1.67, -9.78, 6.9], [0.05, -10.71, 8.86], [1.74, -7.59, 8.67], [3.72, -8.59, 9.8], [-0.02, -8.6, 10.03], [1.9, -9.65, 11.17], [3.66, -6.49, 11.09], [1.86, -7.52, 13.14], [-0.0, -10.75, 13.14], [0.0, -8.6, 15.2], [3.72, -8.6, 15.2], [-1.86, -9.67, 16.39], [1.86, -9.67, 16.39], [1.86, -7.52, 17.58], [-0.0, -10.75, 17.58], [3.72, -8.6, 19.63], [-0.0, -8.6, 19.63], [1.84, -9.68, 21.52], [-1.82, -9.64, 21.59], [-0.01, -10.75, 22.92], [1.87, -7.51, 22.74], [3.67, -8.62, 23.84], [0.07, -8.55, 23.96], [1.95, -9.56, 25.93], [-1.95, -9.2, 46.86], [0.84, -7.59, 45.47], [-1.25, -10.41, 45.76], [2.56, -8.21, 45.75], [0.52, -9.39, 45.75], [-1.95, -9.2, 44.41], [0.84, -7.59, 43.65], [-1.95, -9.2, 42.52], [1.54, -8.8, 42.41], [-0.16, -9.78, 42.46], [3.25, -7.81, 42.46], [0.84, -7.59, 41.24], [-1.95, -9.2, 40.53], [0.84, -7.59, 39.32], [-1.25, -10.41, 39.32], [2.62, -8.18, 39.32], [0.47, -9.41, 39.32], [-1.95, -9.2, 38.11], [0.85, -7.59, 37.4], [-1.95, -9.2, 36.19], [1.54, -8.8, 36.19], [-0.17, -9.79, 36.19], [3.26, -7.8, 36.19], [0.84, -7.59, 34.98], [-1.95, -9.2, 34.27], [0.84, -7.59, 33.04], [-1.25, -10.41, 33.11], [2.63, -8.17, 33.03], [0.45, -9.42, 33.02], [-1.95, -9.2, 31.85], [0.85, -7.59, 31.08], [-1.95, -9.2, 30.05], [1.54, -8.8, 29.79], [-0.22, -9.82, 29.74], [3.31, -7.78, 29.74], [0.85, -7.59, 28.62], [-0.55, -11.62, 46.86], [2.24, -10.01, 45.47], [-5.44, -3.16, 45.76], [-1.63, -0.96, 45.75], [-3.67, -2.14, 45.75], [-0.55, -11.62, 44.41], [2.24, -10.01, 43.65], [-0.55, -11.62, 42.52], [-2.65, -1.55, 42.41], [-4.35, -2.53, 42.46], [-0.94, -0.56, 42.46], [2.24, -10.01, 41.24], [-0.55, -11.62, 40.53], [2.24, -10.01, 39.32], [-5.44, -3.16, 39.32], [-1.57, -0.93, 39.32], [-3.72, -2.16, 39.32], [-0.55, -11.62, 38.11], [2.24, -10.01, 37.4], [-0.55, -11.62, 36.19], [-2.65, -1.54, 36.19], [-4.36, -2.54, 36.19], [-0.93, -0.55, 36.19], [2.24, -10.01, 34.98], [-0.55, -11.62, 34.27], [2.24, -10.01, 33.04], [-5.44, -3.16, 33.11], [-1.56, -0.92, 33.03], [-3.73, -2.17, 33.03], [-0.55, -11.62, 31.85], [2.24, -10.0, 31.09], [-0.55, -11.62, 30.06], [-2.65, -1.55, 29.8], [-4.41, -2.57, 29.75], [-0.88, -0.52, 29.74], [2.24, -10.01, 28.65], [-4.74, -4.37, 46.86], [-1.95, -2.76, 45.47], [-4.04, -5.58, 45.76], [-0.23, -3.37, 45.75], [-2.27, -4.55, 45.75], [-4.74, -4.37, 44.41], [-1.95, -2.75, 43.65], [-4.74, -4.37, 42.52], [-1.25, -3.96, 42.41], [-2.96, -4.95, 42.46], [0.45, -2.98, 42.46], [-1.95, -2.75, 41.24], [-4.74, -4.36, 40.53], [-1.95, -2.75, 39.32], [-4.04, -5.57, 39.32], [-0.17, -3.35, 39.32], [-2.32, -4.58, 39.32], [-4.74, -4.36, 38.11], [-1.95, -2.75, 37.4], [-4.74, -4.36, 36.19], [-1.25, -3.96, 36.19], [-2.97, -4.96, 36.19], [0.47, -2.96, 36.19], [-1.95, -2.75, 34.98], [-4.74, -4.36, 34.27], [-1.95, -2.75, 33.04], [-4.04, -5.58, 33.11], [-0.16, -3.34, 33.03], [-2.34, -4.59, 33.02], [-4.74, -4.37, 31.85], [-1.94, -2.76, 31.09], [-4.74, -4.37, 30.06], [-1.25, -3.97, 29.79], [-3.02, -4.98, 29.74], [0.52, -2.94, 29.74], [-1.95, -2.75, 28.66], [-3.35, -6.78, 46.86], [-0.55, -5.17, 45.47], [-2.65, -7.99, 45.76], [1.17, -5.79, 45.75], [-0.88, -6.97, 45.75], [-3.35, -6.78, 44.41], [-0.55, -5.17, 43.65], [-3.35, -6.78, 42.52], [0.14, -6.38, 42.41], [-1.56, -7.36, 42.46], [1.85, -5.39, 42.46], [-0.55, -5.17, 41.24], [-3.34, -6.78, 40.53], [-0.55, -5.17, 39.32], [-2.65, -7.99, 39.32], [1.22, -5.76, 39.32], [-0.93, -6.99, 39.32], [-3.34, -6.78, 38.11], [-0.55, -5.17, 37.4], [-3.34, -6.78, 36.19], [0.15, -6.38, 36.19], [-1.57, -7.38, 36.19], [1.86, -5.38, 36.19], [-0.55, -5.17, 34.98], [-3.34, -6.78, 34.27], [-0.55, -5.17, 33.04], [-2.65, -7.99, 33.11], [1.23, -5.75, 33.03], [-0.94, -7.01, 33.02], [-3.34, -6.78, 31.85], [-0.55, -5.17, 31.08], [-3.34, -6.78, 30.06], [0.15, -6.38, 29.78], [-1.62, -7.4, 29.73], [1.92, -5.36, 29.73], [-0.55, -5.17, 28.63]], "relaxed_positions_A": [[-0.2, -6.56, 6.9], [-1.81, -7.49, 8.86], [-0.12, -4.36, 8.67], [1.86, -5.37, 9.8], [-1.88, -5.38, 10.03], [0.04, -6.42, 11.17], [1.79, -3.26, 11.09], [0.0, -4.3, 13.14], [-1.86, -7.52, 13.14], [-1.86, -5.37, 15.2], [1.86, -5.37, 15.2], [-3.72, -6.45, 16.39], [0.0, -6.45, 16.39], [0.0, -4.3, 17.58], [-1.86, -7.52, 17.58], [1.86, -5.37, 19.63], [-1.86, -5.37, 19.63], [-0.04, -6.47, 21.61], [-3.67, -6.42, 21.69], [-1.87, -7.53, 23.0], [0.01, -4.3, 22.77], [1.79, -5.42, 23.92], [-1.76, -5.32, 24.06], [0.16, -6.36, 25.98], [-2.06, -3.34, 6.9], [-3.67, -4.27, 8.86], [3.61, -10.81, 8.67], [-0.0, -2.15, 9.8], [1.84, -11.83, 10.03], [-1.82, -3.2, 11.17], [-0.07, -0.04, 11.09], [-1.86, -1.07, 13.14], [-3.72, -4.3, 13.14], [-3.72, -2.15, 15.2], [0.0, -2.15, 15.2], [-5.58, -3.22, 16.39], [-1.86, -3.22, 16.39], [-1.86, -1.07, 17.58], [-3.72, -4.3, 17.58], [0.0, -2.15, 19.63], [-3.72, -2.15, 19.63], [-1.91, -3.25, 21.61], [0.05, -12.87, 21.69], [-3.74, -4.31, 22.98], [-1.86, -1.07, 22.77], [-0.07, -2.19, 23.9], [1.96, -11.77, 24.06], [-1.7, -3.18, 25.92], [1.67, -9.78, 6.9], [0.05, -10.71, 8.86], [1.74, -7.59, 8.67], [3.72, -8.59, 9.8], [-0.02, -8.6, 10.03], [1.9, -9.65, 11.17], [3.66, -6.49, 11.09], [1.86, -7.52, 13.14], [0.0, -10.75, 13.14], [0.0, -8.6, 15.2], [3.72, -8.6, 15.2], [-1.86, -9.67, 16.39], [1.86, -9.67, 16.39], [1.86, -7.52, 17.58], [0.0, -10.75, 17.58], [3.72, -8.6, 19.63], [0.0, -8.6, 19.63], [1.82, -9.7, 21.61], [-1.81, -9.64, 21.69], [-0.01, -10.75, 22.98], [1.86, -7.52, 22.77], [3.65, -8.64, 23.9], [0.09, -8.54, 24.06], [1.98, -9.56, 25.92], [-1.95, -9.2, 46.86], [0.84, -7.59, 45.48], [-1.25, -10.41, 45.76], [2.56, -8.21, 45.75], [0.52, -9.39, 45.75], [-1.95, -9.2, 44.42], [0.84, -7.59, 43.66], [-1.95, -9.2, 42.52], [1.54, -8.8, 42.42], [-0.16, -9.78, 42.47], [3.25, -7.81, 42.46], [0.84, -7.59, 41.25], [-1.95, -9.2, 40.54], [0.84, -7.59, 39.33], [-1.25, -10.41, 39.33], [2.62, -8.18, 39.33], [0.47, -9.41, 39.33], [-1.95, -9.2, 38.12], [0.85, -7.59, 37.4], [-1.95, -9.2, 36.19], [1.54, -8.8, 36.19], [-0.17, -9.79, 36.2], [3.26, -7.8, 36.19], [0.84, -7.59, 34.98], [-1.95, -9.2, 34.27], [0.84, -7.59, 33.0], [-1.25, -10.41, 33.1], [2.63, -8.17, 33.04], [0.46, -9.42, 33.04], [-1.95, -9.2, 31.85], [0.84, -7.59, 31.08], [-1.95, -9.2, 30.03], [1.54, -8.79, 29.77], [-0.22, -9.81, 29.75], [3.3, -7.78, 29.75], [0.85, -7.59, 28.62], [-0.55, -11.62, 46.86], [2.24, -10.01, 45.48], [-5.44, -3.16, 45.76], [-1.63, -0.96, 45.75], [-3.67, -2.14, 45.75], [-0.55, -11.62, 44.42], [2.24, -10.01, 43.66], [-0.55, -11.62, 42.52], [-2.65, -1.55, 42.42], [-4.35, -2.53, 42.47], [-0.94, -0.56, 42.46], [2.24, -10.01, 41.25], [-0.55, -11.62, 40.54], [2.24, -10.01, 39.33], [-5.44, -3.16, 39.33], [-1.57, -0.93, 39.33], [-3.72, -2.16, 39.33], [-0.55, -11.62, 38.12], [2.24, -10.01, 37.4], [-0.55, -11.62, 36.19], [-2.65, -1.55, 36.19], [-4.36, -2.54, 36.2], [-0.93, -0.55, 36.19], [2.24, -10.01, 34.98], [-0.55, -11.62, 34.27], [2.24, -10.01, 33.01], [-5.44, -3.16, 33.1], [-1.56, -0.92, 33.04], [-3.73, -2.17, 33.04], [-0.55, -11.62, 31.85], [2.24, -10.0, 31.09], [-0.55, -11.62, 30.04], [-2.64, -1.55, 29.78], [-4.41, -2.56, 29.76], [-0.88, -0.52, 29.76], [2.25, -10.01, 28.65], [-4.74, -4.37, 46.86], [-1.95, -2.76, 45.48], [-4.04, -5.58, 45.76], [-0.23, -3.38, 45.75], [-2.27, -4.55, 45.75], [-4.74, -4.37, 44.42], [-1.95, -2.76, 43.66], [-4.74, -4.37, 42.52], [-1.25, -3.96, 42.42], [-2.96, -4.95, 42.47], [0.45, -2.98, 42.46], [-1.95, -2.75, 41.25], [-4.74, -4.37, 40.54], [-1.95, -2.75, 39.33], [-4.04, -5.58, 39.33], [-0.17, -3.35, 39.33], [-2.33, -4.58, 39.33], [-4.74, -4.37, 38.12], [-1.95, -2.75, 37.4], [-4.74, -4.37, 36.19], [-1.25, -3.96, 36.19], [-2.97, -4.96, 36.2], [0.47, -2.97, 36.19], [-1.95, -2.75, 34.98], [-4.74, -4.37, 34.27], [-1.95, -2.75, 33.01], [-4.04, -5.57, 33.1], [-0.16, -3.34, 33.04], [-2.33, -4.59, 33.04], [-4.74, -4.37, 31.85], [-1.94, -2.76, 31.1], [-4.74, -4.36, 30.04], [-1.25, -3.97, 29.77], [-3.01, -4.98, 29.75], [0.51, -2.94, 29.75], [-1.95, -2.75, 28.65], [-3.35, -6.79, 46.86], [-0.55, -5.18, 45.48], [-2.65, -7.99, 45.76], [1.17, -5.79, 45.75], [-0.88, -6.97, 45.75], [-3.35, -6.79, 44.42], [-0.55, -5.17, 43.66], [-3.35, -6.78, 42.52], [0.14, -6.38, 42.42], [-1.56, -7.36, 42.47], [1.85, -5.4, 42.46], [-0.55, -5.17, 41.25], [-3.34, -6.78, 40.54], [-0.55, -5.17, 39.33], [-2.65, -7.99, 39.33], [1.22, -5.77, 39.33], [-0.93, -6.99, 39.33], [-3.34, -6.78, 38.12], [-0.55, -5.17, 37.4], [-3.34, -6.78, 36.19], [0.15, -6.38, 36.19], [-1.57, -7.38, 36.2], [1.86, -5.38, 36.19], [-0.55, -5.17, 34.98], [-3.34, -6.78, 34.27], [-0.55, -5.17, 33.0], [-2.65, -7.99, 33.1], [1.23, -5.75, 33.03], [-0.94, -7.01, 33.03], [-3.34, -6.78, 31.85], [-0.55, -5.17, 31.08], [-3.34, -6.78, 30.03], [0.15, -6.38, 29.75], [-1.61, -7.4, 29.74], [1.91, -5.36, 29.74], [-0.55, -5.17, 28.62]], "largest_force_eV_per_A": 0.078}, "notes_on_the_results": {"warnings": ["Alone, the slab of RbLaO₂ has states deep in its gap, as a face that isn't fully reconstructed does. Its bare levels, the dipole and the work may therefore be far from a real surface's, and so may the line-up where the crystals hardly bond.", "The slab of GeO₂ carries a field, by which its levels are put 0.13 eV lower at the interface than in its middle. The values are less sure for that.", "In r²SCAN's narrower gaps the two crystals' bands overlap, so charge that passes between them may make the offsets too small."]}, "run_times": ["structure search with the learned potential PET-MAD and D3 (216 atoms): 994 s on 16 vCPUs (AMD EPYC).", "r²SCAN+rVV10 potentials and edges of a bulk crystal in our DFT code, 2 runs (4 to 6 atoms): 4 to 8 s each on 16 vCPUs (AMD EPYC).", "HSE06 band edges of a bulk crystal in our DFT code, 2 runs (4 to 6 atoms): 5 to 8 s each on 16 vCPUs (AMD EPYC).", "r²SCAN+rVV10 relaxation of a slab in our DFT code, 3 runs (72 to 216 atoms): 268 to 786 s each on 16 vCPUs (AMD EPYC, Intel Xeon).", "r²SCAN+rVV10 single point of a slab in our DFT code, 3 runs (72 to 216 atoms): 91 to 331 s each on 16 vCPUs (Intel Xeon)."]}